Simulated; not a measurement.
{"material": "Pm-3m MgAu(110) on Cm InGa₃N₄(010) [wurtzite (11-20)]", "family": "metals on semiconductors and insulators", "design": {"substrate": "InGa3N4", "film": "MgAu", "fit": 1}, "method": "One abrupt interface between two stoichiometric slabs in vacuum, at 0 K, with the film strained to the substrate. Indices are on the axes of each space group's standard setting. Each crystal was relaxed beforehand in r²SCAN+rVV10 in VASP. The learned potential PET-MAD ranked its faces and endings, and with D3 chose the arrangement, and but for magnetic metals and some other magnets set the film's thinning and inner displacements and each slab's far face, which DFT holds as they are. r²SCAN+rVV10 in our DFT code (PAW, 480 eV, dipole correction) relaxed up to 6 Å on each side of the interface, and the same atoms of each slab alone, for up to three pairs of endings. The values are those of the pair with the highest work of separation less the cost of its two cuts, which is the potential's less what the bare slabs gain in DFT. Band edges are those of the unstrained bulk crystals in HSE06, plus any spin–orbit shift from r²SCAN in VASP, lined up by the atoms' potentials in each slab's middle, and followed to the interface along any field there.", "check_against_measurements": {"summary": "The barriers were compared with published measurements on 249 pairs, whatever face was measured and with a pair's two barriers related by its measured gap, and were 0.45 eV off for electrons and 0.53 for holes (root mean square), with the largest misses on wide gaps. Their differences between two substrates under one metal beat predicting none, though for electrons only narrowly without the gaps of over 5 eV, but those between two metals on one substrate didn't: they were 0.44 eV off against 0.38, though 70% of those measured at 0.2 eV or more had the right sign. The works were compared with those of 62 pairs, mostly from liquid drops on ceramics or glass and then raised by 28% (the median by which the solid metals' calculated surface energies exceed their liquids' measured surface tensions), and were 0.76 J/m² too high on average, most of all on nitrides, SiC and diamond, and their differences were worse than predicting none (1.04 against 0.54 J/m²). The dipole is unchecked. Where two metals' barriers were calculated to differ by 0.65 eV or more, the measured difference was typically a third of that, so a ranking of metals is the calculation's, and may not hold in real contacts. The 25 electron barriers that were calculated at 0.6 eV or less, with 1.5 eV or more for holes, were 0.5 eV too low on average. About a fifth of the library was added after this comparison: most of its magnets, ordered alloys and semimetals, every crystal of over 24 atoms, and those with Pr, Nd or a noble gas. Eleven electron barriers with those metals, seven of them Cr's, were then 0.77 eV off, or 0.43 without Cr on BN, which was 2.2 eV too low. Three more were stopped unfinished.", "properties": {"electron barrier": {"bar": "missed, with an error in a change of substrate of 0.63 eV, against a bar of 0.40 and 1.31 for predicting no change", "least_change_taken_as_resolved": "0.65 eV"}, "hole barrier": {"bar": "missed, with an error in a change of substrate of 0.80 eV, against a bar of 0.40 and 1.71 for predicting no change", "least_change_taken_as_resolved": "0.8 eV"}}, "failed": {"a barrier's change between two metals on one substrate": "an error of 0.44 eV, against a bar of 0.40 and 0.38 for predicting no change", "work of separation": "an error in a change of 1.04 J/m², against a bar of 0.45 and 0.54 for predicting no change"}}, "known_limit": "Against measurements of liquid metals on crystals with a gap, this method's works of separation did worse than predicting no change. They are those of ideal, clean faces, and can be many times the measured ones, above all on diamond, SiC and nitrides. Our DFT code often warns that a k-mesh, which is shifted off Γ, lacks the crystal's symmetry. For 107 bulk crystals with that warning, the HSE06 gaps were within 0.1 eV of VASP's. Its effect on the slabs is untested.", "warnings": ["InGa₃N₄ is a small ordered cell, which stands for a crystal whose mixed atoms are usually disordered. Its gap and band edges may differ from a random one's by a few tenths of an eV.", "Nothing tests how far the two crystals would react in time, or whether this interface could be grown. Other faces, endings or oxygen contents can give very different values."], "caution": "Some of these results are doubtful; see the notes after them.", "substrate": {"formula": "InGa3N4", "space_group": "Cm", "lattice_lengths_A": [12.058, 3.263, 5.677], "face": "(010)", "cells_in_the_ending": 1, "outer_planes_before_relaxing": "InGa₃N₄, InGa₃N₄ at 1.6 Å", "on_the_relaxed_bare_face": "each element's outermost atom lies at a depth of 0.0 Å for N, 0.1 Å for In and 0.4 Å for Ga", "hse06_gap_eV": 2.19, "r2scan_rvv10_gap_without_spin_orbit_coupling_eV": 1.36, "spin_orbit_coupling_included": true, "bare_ionisation_energy_eV": 6.17, "bare_electron_affinity_eV": 3.99}, "film": {"formula": "MgAu", "space_group": "Pm-3m", "lattice_lengths_A": [3.253, 3.253, 3.253], "face": "(110)", "cells_in_the_ending": 1, "outer_planes_before_relaxing": "MgAu, MgAu at 2.3 Å", "on_the_relaxed_bare_face": "each element's outermost atom lies at a depth of 0.0 Å for Mg and 0.2 Å for Au", "note": "The lattice lengths are the unstrained crystal's, and the bare levels the strained film's.", "bare_work_function_eV": 4.09}, "fit": "8 cells of MgAu(110) on 2 of InGa₃N₄(010), with [1-1-1] along [001], in 121.1 Å² and 304 atoms; the film is strained by +4.9% and −3.6% in the plane and −1.5% along its normal", "values": {"electron_barrier_eV": 0.87, "hole_barrier_eV": 1.32, "work_of_separation_J_per_m2": 2.19, "shortest_distance_across_A": 1.98, "interface_dipole_eV": -0.77}, "standard_errors": {}, "definitions": {"electron_barrier_eV": "The substrate's conduction edge less the Fermi level.", "hole_barrier_eV": "The Fermi level less the substrate's valence edge.", "work_of_separation_J_per_m2": "The energy to part the interface into two relaxed slabs, with the film still strained.", "shortest_distance_across_A": "The shortest distance between an atom of the substrate and one of the film.", "interface_dipole_eV": "How far joining raises the film's levels against the substrate's, from where a common vacuum level puts them."}, "search": ["the learned potential PET-MAD, with D3's dispersion, relaxed 32 placings, and has a work of separation of 2.31 J/m² for this one", "InGa₃N₄ ends, before relaxing and in one cell of its face, in InGa₃N₄, InGa₃N₄ at 1.6 Å", "MgAu ends, before relaxing and in one cell of its face, in MgAu, MgAu at 2.3 Å", "InGa₃N₄'s indices are on its ordered cell's axes, and its (010) is the (11-20) face of its parent wurtzite"], "other_endings": [], "bonding": "shortest distance across 1.98 Å (Mg–N, the film's atom first); contacts within 1.17 times their covalent radii and 0.7 Å of both atoms' shortest: Mg–N 6.6 per nm² at 1.98–2.07 Å, Au–Ga 5.0 per nm² at 2.61–2.70 Å, Au–In 1.7 per nm² at 2.65 Å", "structure": {"cell_A": [[5.677, 0.0, 0.0], [0.103, 21.331, 0.0], [0.0, 0.0, 46.08]], "symbols": "In Ga Ga Ga N N N N In Ga Ga Ga N N N N In Ga Ga Ga N N N N In Ga Ga Ga N N N N In Ga Ga Ga N N N N In Ga Ga Ga N N N N In Ga Ga Ga N N N N In Ga Ga Ga N N N N In Ga Ga Ga N N N N In Ga Ga Ga N N N N In Ga Ga Ga N N N N In Ga Ga Ga N N N N In Ga Ga Ga N N N N In Ga Ga Ga N N N N In Ga Ga Ga N N N N In Ga Ga Ga N N N N In Ga Ga Ga N N N N In Ga Ga Ga N N N N In Ga Ga Ga N N N N In Ga Ga Ga N N N N In Ga Ga Ga N N N N In Ga Ga Ga N N N N In Ga Ga Ga N N N N In Ga Ga Ga N N N N In Ga Ga Ga N N N N In Ga Ga Ga N N N N In Ga Ga Ga N N N N In Ga Ga Ga N N N N Mg Au Mg Au Mg Au Mg Au Mg Au Mg Au Mg Au Mg Au Mg Au Mg Au Mg Au Mg Au Mg Au Mg Au Mg Au Mg Au Mg Au Mg Au Mg Au Mg Au Mg Au Mg Au Mg Au Mg Au Mg Au Mg Au Mg Au Mg Au Mg Au Mg Au Mg Au Mg Au Mg Au Mg Au Mg Au Mg Au Mg Au Mg Au Mg Au Mg Au", "substrate_atoms": 224, "positions_from_the_learned_potential_A": [[2.76, 5.26, 6.73], [1.18, 2.55, 7.03], [2.69, 21.25, 7.0], [1.16, 7.87, 7.08], [2.9, 3.23, 6.79], [0.99, 0.77, 6.58], [2.8, 8.75, 6.92], [0.87, 6.09, 6.74], [5.63, 0.02, 8.25], [3.83, 8.04, 8.39], [5.7, 5.36, 8.32], [3.82, 2.66, 8.37], [5.69, 8.57, 8.45], [3.92, 6.1, 8.28], [0.02, 3.35, 8.38], [3.65, 0.7, 8.39], [2.88, 5.35, 9.98], [0.97, 2.7, 10.05], [2.79, 0.01, 10.04], [0.98, 7.96, 10.06], [2.87, 3.22, 10.03], [1.02, 0.77, 9.96], [2.85, 8.67, 10.04], [0.86, 6.0, 10.0], [0.0, 0.0, 11.64], [3.82, 8.04, 11.64], [5.67, 5.35, 11.64], [3.78, 2.62, 11.64], [0.04, 8.54, 11.64], [3.91, 6.12, 11.64], [5.66, 3.35, 11.64], [3.67, 0.67, 11.64], [2.87, 5.33, 13.27], [0.95, 2.71, 13.27], [2.81, 0.02, 13.27], [0.97, 7.96, 13.27], [2.86, 3.21, 13.27], [1.05, 0.78, 13.27], [2.85, 8.68, 13.27], [0.86, 6.0, 13.27], [0.0, 0.0, 14.9], [3.82, 8.04, 14.9], [5.67, 5.35, 14.9], [3.78, 2.62, 14.9], [0.04, 8.54, 14.9], [3.91, 6.12, 14.9], [5.66, 3.35, 14.9], [3.67, 0.67, 14.9], [2.87, 5.33, 16.54], [0.95, 2.71, 16.54], [2.81, 0.02, 16.54], [0.97, 7.96, 16.54], [2.86, 3.21, 16.54], [1.05, 0.78, 16.54], [2.85, 8.68, 16.54], [0.86, 6.0, 16.54], [0.0, 0.0, 18.17], [3.82, 8.04, 18.17], [5.67, 5.35, 18.17], [3.78, 2.62, 18.17], [0.04, 8.54, 18.17], [3.91, 6.12, 18.17], [5.66, 3.35, 18.17], [3.67, 0.67, 18.17], [2.87, 5.33, 19.8], [0.95, 2.71, 19.8], [2.81, 0.02, 19.8], [0.97, 7.96, 19.8], [2.86, 3.21, 19.8], [1.05, 0.78, 19.8], [2.85, 8.68, 19.8], [0.86, 6.0, 19.8], [0.0, 0.0, 21.43], [3.82, 8.04, 21.43], [5.67, 5.35, 21.43], [3.78, 2.62, 21.43], [0.04, 8.54, 21.43], [3.91, 6.12, 21.43], [5.66, 3.35, 21.43], [3.67, 0.67, 21.43], [2.87, 5.33, 23.06], [0.95, 2.71, 23.06], [2.81, 0.02, 23.06], [0.97, 7.96, 23.06], [2.86, 3.21, 23.06], [1.05, 0.78, 23.06], [2.85, 8.68, 23.06], [0.86, 6.0, 23.06], [0.0, 0.0, 24.71], [3.82, 8.04, 24.67], [5.67, 5.36, 24.69], [3.79, 2.63, 24.67], [5.71, 8.55, 24.67], [3.9, 6.11, 24.72], [5.66, 3.35, 24.65], [3.68, 0.68, 24.67], [2.85, 5.35, 26.38], [0.96, 2.71, 26.25], [2.83, 0.02, 26.29], [0.96, 7.98, 26.3], [2.84, 3.23, 26.28], [1.07, 0.78, 26.34], [2.83, 8.69, 26.31], [0.85, 6.03, 26.32], [0.06, 0.09, 28.05], [3.84, 8.01, 27.85], [5.66, 5.33, 27.9], [3.83, 2.64, 27.84], [5.68, 8.59, 27.86], [3.9, 6.09, 28.03], [5.63, 3.38, 27.77], [3.71, 0.73, 27.84], [2.82, 15.93, 6.73], [1.23, 13.22, 7.03], [2.64, 10.59, 7.0], [1.21, 18.54, 7.08], [2.95, 13.89, 6.79], [1.04, 11.44, 6.58], [2.85, 19.41, 6.92], [0.92, 16.76, 6.74], [5.68, 10.68, 8.25], [3.88, 18.7, 8.39], [5.75, 16.03, 8.32], [3.87, 13.32, 8.37], [5.74, 19.24, 8.45], [3.98, 16.77, 8.28], [0.07, 14.01, 8.38], [3.7, 11.37, 8.39], [2.93, 16.01, 9.98], [1.02, 13.37, 10.05], [2.84, 10.68, 10.04], [1.03, 18.62, 10.06], [2.92, 13.88, 10.03], [1.07, 11.43, 9.96], [2.9, 19.33, 10.04], [0.91, 16.66, 10.0], [0.05, 10.67, 11.64], [3.87, 18.71, 11.64], [5.73, 16.02, 11.64], [3.83, 13.29, 11.64], [0.09, 19.21, 11.64], [3.97, 16.78, 11.64], [5.71, 14.01, 11.64], [3.72, 11.33, 11.64], [2.92, 16.0, 13.27], [1.0, 13.38, 13.27], [2.86, 10.69, 13.27], [1.02, 18.62, 13.27], [2.91, 13.87, 13.27], [1.1, 11.45, 13.27], [2.9, 19.34, 13.27], [0.91, 16.67, 13.27], [0.05, 10.67, 14.9], [3.87, 18.71, 14.9], [5.73, 16.02, 14.9], [3.83, 13.29, 14.9], [0.09, 19.21, 14.9], [3.97, 16.78, 14.9], [5.71, 14.01, 14.9], [3.72, 11.33, 14.9], [2.92, 16.0, 16.54], [1.0, 13.38, 16.54], [2.86, 10.69, 16.54], [1.02, 18.62, 16.54], [2.91, 13.87, 16.54], [1.1, 11.45, 16.54], [2.9, 19.34, 16.54], [0.91, 16.67, 16.54], [0.05, 10.67, 18.17], [3.87, 18.71, 18.17], [5.73, 16.02, 18.17], [3.83, 13.29, 18.17], [0.09, 19.21, 18.17], [3.97, 16.78, 18.17], [5.71, 14.01, 18.17], [3.72, 11.33, 18.17], [2.92, 16.0, 19.8], [1.0, 13.38, 19.8], [2.86, 10.69, 19.8], [1.02, 18.62, 19.8], [2.91, 13.87, 19.8], [1.1, 11.45, 19.8], [2.9, 19.34, 19.8], [0.91, 16.67, 19.8], [0.05, 10.67, 21.43], [3.87, 18.71, 21.43], [5.73, 16.02, 21.43], [3.83, 13.29, 21.43], [0.09, 19.21, 21.43], [3.97, 16.78, 21.43], [5.71, 14.01, 21.43], [3.72, 11.33, 21.43], [2.92, 16.0, 23.06], [1.0, 13.38, 23.06], [2.86, 10.69, 23.06], [1.02, 18.62, 23.06], [2.91, 13.87, 23.06], [1.1, 11.45, 23.06], [2.9, 19.34, 23.06], [0.91, 16.67, 23.06], [0.05, 10.68, 24.72], [3.88, 18.7, 24.67], [5.73, 16.02, 24.68], [3.83, 13.3, 24.68], [0.1, 19.21, 24.67], [3.96, 16.76, 24.74], [5.71, 14.01, 24.68], [3.71, 11.34, 24.69], [2.95, 16.04, 26.45], [1.01, 13.39, 26.3], [2.87, 10.7, 26.33], [1.04, 18.66, 26.3], [2.89, 13.92, 26.3], [1.09, 11.45, 26.38], [2.92, 19.35, 26.3], [0.94, 16.7, 26.31], [0.07, 10.72, 28.07], [3.95, 18.73, 27.87], [5.75, 16.01, 27.87], [3.87, 13.32, 27.86], [0.11, 19.29, 27.84], [4.02, 16.8, 28.1], [5.68, 14.06, 27.83], [3.73, 11.4, 27.9], [5.06, 8.36, 39.5], [0.11, 11.02, 39.27], [1.17, 9.69, 37.14], [4.01, 9.69, 37.14], [5.07, 8.36, 34.89], [0.11, 11.03, 34.89], [1.56, 9.6, 32.57], [4.38, 9.7, 32.6], [0.62, 8.21, 29.75], [0.4, 11.05, 30.67], [2.94, 11.02, 39.5], [3.67, 13.69, 39.27], [4.73, 12.36, 37.14], [1.89, 12.36, 37.14], [2.95, 11.03, 34.89], [3.67, 13.69, 34.89], [4.66, 12.42, 32.59], [1.87, 12.37, 32.7], [3.05, 11.08, 29.78], [3.32, 13.71, 30.45], [0.83, 13.69, 39.5], [1.55, 16.35, 39.27], [2.61, 15.03, 37.14], [5.45, 15.03, 37.14], [0.83, 13.69, 34.89], [1.56, 16.36, 34.89], [2.32, 15.06, 32.6], [5.14, 15.07, 32.45], [0.63, 13.66, 29.76], [1.05, 16.33, 30.36], [4.39, 16.36, 39.5], [5.11, 19.02, 39.27], [0.5, 17.69, 37.14], [3.33, 17.69, 37.14], [4.4, 16.36, 34.89], [5.12, 19.02, 34.89], [0.4, 17.68, 32.63], [3.26, 17.61, 32.71], [3.79, 16.39, 30.06], [3.34, 19.13, 30.38], [2.27, 19.02, 39.5], [2.89, 0.36, 39.27], [4.06, 20.36, 37.14], [1.22, 20.36, 37.14], [2.28, 19.02, 34.89], [2.9, 0.36, 34.89], [4.3, 20.36, 32.58], [1.48, 20.16, 32.59], [0.72, 18.99, 29.73], [0.34, 0.51, 30.65], [0.05, 0.36, 39.5], [0.78, 3.02, 39.27], [1.84, 1.69, 37.14], [4.68, 1.7, 37.14], [0.06, 0.36, 34.89], [0.78, 3.03, 34.89], [1.87, 1.71, 32.59], [4.66, 1.72, 32.75], [2.96, 0.34, 29.66], [3.45, 2.94, 30.46], [3.62, 3.02, 39.5], [4.34, 5.69, 39.27], [5.4, 4.36, 37.14], [2.56, 4.36, 37.14], [3.62, 3.03, 34.89], [4.34, 5.69, 34.89], [5.22, 4.37, 32.57], [2.39, 4.48, 32.6], [0.79, 2.98, 29.58], [0.65, 5.59, 30.4], [1.5, 5.69, 39.5], [2.22, 8.36, 39.27], [3.28, 7.03, 37.14], [0.44, 7.03, 37.14], [1.51, 5.69, 34.89], [2.23, 8.36, 34.89], [3.34, 7.04, 32.68], [0.46, 7.11, 32.7], [3.27, 5.6, 29.85], [3.24, 8.45, 30.39]], "relaxed_positions_A": [[2.76, 5.26, 6.73], [1.18, 2.55, 7.03], [2.69, 21.25, 7.0], [1.16, 7.87, 7.08], [2.9, 3.23, 6.79], [0.99, 0.77, 6.58], [2.8, 8.75, 6.92], [0.87, 6.09, 6.74], [5.63, 0.02, 8.25], [3.83, 8.04, 8.39], [5.7, 5.36, 8.32], [3.82, 2.66, 8.37], [5.69, 8.57, 8.45], [3.92, 6.1, 8.28], [0.02, 3.35, 8.38], [3.65, 0.7, 8.39], [2.88, 5.35, 9.98], [0.97, 2.7, 10.05], [2.79, 0.01, 10.04], [0.98, 7.96, 10.06], [2.87, 3.22, 10.03], [1.02, 0.77, 9.96], [2.85, 8.67, 10.04], [0.86, 6.0, 10.0], [0.0, 0.0, 11.64], [3.82, 8.04, 11.64], [5.67, 5.35, 11.64], [3.78, 2.62, 11.64], [0.04, 8.54, 11.64], [3.91, 6.12, 11.64], [5.66, 3.35, 11.64], [3.67, 0.67, 11.64], [2.87, 5.33, 13.27], [0.95, 2.71, 13.27], [2.81, 0.02, 13.27], [0.97, 7.96, 13.27], [2.86, 3.21, 13.27], [1.05, 0.78, 13.27], [2.85, 8.68, 13.27], [0.86, 6.0, 13.27], [0.0, 0.0, 14.9], [3.82, 8.04, 14.9], [5.67, 5.35, 14.9], [3.78, 2.62, 14.9], [0.04, 8.54, 14.9], [3.91, 6.12, 14.9], [5.66, 3.35, 14.9], [3.67, 0.67, 14.9], [2.87, 5.33, 16.54], [0.95, 2.71, 16.54], [2.81, 0.02, 16.54], [0.97, 7.96, 16.54], [2.86, 3.21, 16.54], [1.05, 0.78, 16.54], [2.85, 8.68, 16.54], [0.86, 6.0, 16.54], [0.0, 0.0, 18.17], [3.82, 8.04, 18.17], [5.67, 5.35, 18.17], [3.78, 2.62, 18.17], [0.04, 8.54, 18.17], [3.91, 6.12, 18.17], [5.66, 3.35, 18.17], [3.67, 0.67, 18.17], [2.87, 5.33, 19.8], [0.95, 2.71, 19.8], [2.81, 0.02, 19.8], [0.97, 7.96, 19.8], [2.86, 3.21, 19.8], [1.05, 0.78, 19.8], [2.85, 8.68, 19.8], [0.86, 6.0, 19.8], [0.0, 0.0, 21.43], [3.82, 8.04, 21.43], [5.67, 5.35, 21.43], [3.78, 2.62, 21.43], [0.04, 8.54, 21.43], [3.91, 6.12, 21.43], [5.66, 3.35, 21.43], [3.67, 0.67, 21.43], [2.87, 5.33, 23.06], [0.95, 2.71, 23.06], [2.81, 0.02, 23.06], [0.97, 7.96, 23.06], [2.86, 3.21, 23.06], [1.05, 0.78, 23.06], [2.85, 8.68, 23.06], [0.86, 6.0, 23.06], [0.01, -0.0, 24.71], [3.82, 8.04, 24.67], [5.66, 5.35, 24.69], [3.79, 2.63, 24.67], [5.71, 8.55, 24.67], [3.9, 6.11, 24.72], [5.66, 3.35, 24.65], [3.68, 0.68, 24.66], [2.85, 5.34, 26.38], [0.96, 2.71, 26.25], [2.83, 0.02, 26.29], [0.95, 7.98, 26.3], [2.84, 3.23, 26.28], [1.07, 0.78, 26.35], [2.83, 8.68, 26.3], [0.85, 6.03, 26.32], [0.05, 0.09, 28.05], [3.86, 8.0, 27.84], [5.65, 5.32, 27.9], [3.83, 2.63, 27.84], [5.68, 8.59, 27.86], [3.9, 6.09, 28.03], [5.64, 3.37, 27.77], [3.71, 0.71, 27.84], [2.82, 15.93, 6.73], [1.23, 13.22, 7.03], [2.64, 10.59, 7.0], [1.21, 18.54, 7.08], [2.95, 13.89, 6.79], [1.04, 11.44, 6.58], [2.85, 19.41, 6.92], [0.92, 16.76, 6.74], [5.68, 10.68, 8.25], [3.88, 18.7, 8.39], [5.75, 16.03, 8.32], [3.87, 13.32, 8.37], [5.74, 19.24, 8.45], [3.98, 16.77, 8.28], [0.07, 14.01, 8.38], [3.7, 11.37, 8.39], [2.93, 16.01, 9.98], [1.02, 13.37, 10.05], [2.84, 10.68, 10.04], [1.03, 18.62, 10.06], [2.92, 13.88, 10.03], [1.07, 11.43, 9.96], [2.9, 19.33, 10.04], [0.91, 16.66, 10.0], [0.05, 10.67, 11.64], [3.87, 18.71, 11.64], [5.73, 16.02, 11.64], [3.83, 13.29, 11.64], [0.09, 19.21, 11.64], [3.97, 16.78, 11.64], [5.71, 14.01, 11.64], [3.72, 11.33, 11.64], [2.92, 16.0, 13.27], [1.0, 13.38, 13.27], [2.86, 10.69, 13.27], [1.02, 18.62, 13.27], [2.91, 13.87, 13.27], [1.1, 11.45, 13.27], [2.9, 19.34, 13.27], [0.91, 16.67, 13.27], [0.05, 10.67, 14.9], [3.87, 18.71, 14.9], [5.73, 16.02, 14.9], [3.83, 13.29, 14.9], [0.09, 19.21, 14.9], [3.97, 16.78, 14.9], [5.71, 14.01, 14.9], [3.72, 11.33, 14.9], [2.92, 16.0, 16.54], [1.0, 13.38, 16.54], [2.86, 10.69, 16.54], [1.02, 18.62, 16.54], [2.91, 13.87, 16.54], [1.1, 11.45, 16.54], [2.9, 19.34, 16.54], [0.91, 16.67, 16.54], [0.05, 10.67, 18.17], [3.87, 18.71, 18.17], [5.73, 16.02, 18.17], [3.83, 13.29, 18.17], [0.09, 19.21, 18.17], [3.97, 16.78, 18.17], [5.71, 14.01, 18.17], [3.72, 11.33, 18.17], [2.92, 16.0, 19.8], [1.0, 13.38, 19.8], [2.86, 10.69, 19.8], [1.02, 18.62, 19.8], [2.91, 13.87, 19.8], [1.1, 11.45, 19.8], [2.9, 19.34, 19.8], [0.91, 16.67, 19.8], [0.05, 10.67, 21.43], [3.87, 18.71, 21.43], [5.73, 16.02, 21.43], [3.83, 13.29, 21.43], [0.09, 19.21, 21.43], [3.97, 16.78, 21.43], [5.71, 14.01, 21.43], [3.72, 11.33, 21.43], [2.92, 16.0, 23.06], [1.0, 13.38, 23.06], [2.86, 10.69, 23.06], [1.02, 18.62, 23.06], [2.91, 13.87, 23.06], [1.1, 11.45, 23.06], [2.9, 19.34, 23.06], [0.91, 16.67, 23.06], [0.06, 10.68, 24.72], [3.88, 18.69, 24.67], [5.73, 16.02, 24.69], [3.84, 13.3, 24.68], [0.1, 19.21, 24.67], [3.96, 16.76, 24.74], [5.72, 14.01, 24.67], [3.72, 11.35, 24.69], [2.95, 16.03, 26.45], [1.01, 13.38, 26.3], [2.87, 10.69, 26.33], [1.04, 18.66, 26.3], [2.89, 13.91, 26.3], [1.1, 11.45, 26.39], [2.92, 19.34, 26.3], [0.95, 16.7, 26.31], [0.08, 10.71, 28.07], [3.95, 18.72, 27.87], [5.75, 16.0, 27.87], [3.88, 13.3, 27.84], [0.11, 19.29, 27.84], [4.03, 16.79, 28.09], [5.69, 14.05, 27.83], [3.74, 11.39, 27.9], [5.06, 8.37, 39.51], [0.11, 11.03, 39.28], [1.17, 9.7, 37.14], [4.01, 9.7, 37.15], [5.07, 8.37, 34.89], [0.11, 11.04, 34.89], [1.54, 9.62, 32.58], [4.36, 9.71, 32.59], [0.56, 8.23, 29.77], [0.37, 11.07, 30.68], [2.95, 11.03, 39.51], [3.67, 13.7, 39.28], [4.73, 12.37, 37.14], [1.89, 12.37, 37.15], [2.95, 11.04, 34.89], [3.67, 13.7, 34.89], [4.66, 12.43, 32.6], [1.87, 12.38, 32.67], [3.05, 11.1, 29.79], [3.36, 13.73, 30.44], [0.83, 13.7, 39.51], [1.55, 16.37, 39.28], [2.61, 15.04, 37.14], [5.45, 15.04, 37.15], [0.84, 13.7, 34.89], [1.56, 16.37, 34.89], [2.34, 15.06, 32.61], [5.16, 15.07, 32.44], [0.63, 13.67, 29.77], [1.09, 16.34, 30.35], [4.39, 16.37, 39.51], [5.11, 19.03, 39.28], [0.5, 17.7, 37.14], [3.34, 17.7, 37.15], [4.4, 16.37, 34.89], [5.12, 19.04, 34.89], [0.39, 17.69, 32.63], [3.25, 17.62, 32.71], [3.83, 16.41, 30.06], [3.31, 19.11, 30.38], [2.27, 19.03, 39.51], [2.89, 0.37, 39.28], [4.06, 20.37, 37.14], [1.22, 20.37, 37.15], [2.28, 19.04, 34.89], [2.9, 0.37, 34.89], [4.3, 20.37, 32.57], [1.49, 20.18, 32.58], [0.67, 19.01, 29.75], [0.31, 0.51, 30.66], [0.06, 0.37, 39.51], [0.78, 3.03, 39.28], [1.84, 1.7, 37.14], [4.68, 1.71, 37.15], [0.06, 0.37, 34.89], [0.78, 3.04, 34.89], [1.86, 1.72, 32.6], [4.64, 1.73, 32.74], [2.95, 0.35, 29.66], [3.47, 2.95, 30.45], [3.62, 3.03, 39.51], [4.34, 5.7, 39.28], [5.4, 4.37, 37.14], [2.56, 4.37, 37.15], [3.62, 3.04, 34.89], [4.35, 5.7, 34.89], [5.22, 4.38, 32.57], [2.39, 4.48, 32.59], [0.79, 3.01, 29.6], [0.66, 5.61, 30.4], [1.5, 5.7, 39.51], [2.22, 8.37, 39.28], [3.28, 7.04, 37.14], [0.45, 7.04, 37.15], [1.51, 5.7, 34.89], [2.23, 8.37, 34.89], [3.35, 7.04, 32.67], [0.49, 7.12, 32.7], [3.29, 5.6, 29.86], [3.2, 8.47, 30.36]], "largest_force_eV_per_A": 0.027}, "notes_on_the_results": {"warnings": ["The joined cell has rearranged, moving an atom of Mg in MgAu by 2.9 Å, and another search could end elsewhere."]}, "run_times": ["structure search with the learned potential PET-MAD and D3 (304 atoms): 1,121 s on 16 vCPUs (AMD EPYC).", "r²SCAN+rVV10 potentials and edges of a bulk crystal in our DFT code (8 atoms): 13 s on 16 vCPUs (AMD EPYC).", "HSE06 band edges of a bulk crystal in our DFT code (8 atoms): 9 s on 16 vCPUs (Intel Xeon).", "r²SCAN+rVV10 relaxation of a slab in our DFT code (304 atoms): 559 s on 60 vCPUs (AMD EPYC).", "r²SCAN+rVV10 single point of a slab in our DFT code, 2 runs (224 to 304 atoms): 314 to 982 s each on 60 vCPUs (AMD EPYC).", "r²SCAN+rVV10 relaxation of a slab in our DFT code, 2 runs (80 to 224 atoms): 396 to 603 s each on 16 vCPUs (Intel Xeon).", "r²SCAN+rVV10 single point of a slab in our DFT code (80 atoms): 186 s on 16 vCPUs (Intel Xeon)."]}